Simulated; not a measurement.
{"formula": "ZnSb2", "space_group": "P4_32_12", "property": "effective masses", "method": {"name": "r²SCAN+rVV10 without spin–orbit coupling or phonons, as the bare bands' conductivity masses, averaged over each edge's carriers at 300 K", "program": "The DFT code and BoltzTraP2 26.3.1", "known_error": "In our tests against HSE06 with spin–orbit coupling, r²SCAN's mean masses were 8% off for the electrons of 12 semiconductors and 13% off for the holes of nine, which were mostly too light."}, "notes": ["A carrier's mass is the harmonic mean over directions.", "The distance to the next band is the least at one k-point, among the states within 0.1 eV of the edge.", "Spin–orbit coupling on its heavy atoms can change the masses markedly.", "Coordinates of k are in the reciprocal axes of the conventional cell.", "The remaining notes are on the crystal's structure and ground state.", "Without spin–orbit coupling, a narrow gap in r²SCAN+rVV10 of a compound of Sb, Te, Hg or Tl can be too wide as well as too narrow."], "values": {"electron_mass_mₑ": 0.48, "electron_masses_by_direction_mₑ": {"in the ab plane": 0.34, "along c": 2.3}, "electron_density_of_states_mass_mₑ": 1.6, "effective_density_of_conduction_states_at_300_K_per_cm3": 4.9e+19, "conduction_bottom_at": "near k = (0.19, 0.19, 0)", "distance_to_the_next_conduction_band_eV": 0.0, "hole_mass_mₑ": 0.64, "hole_masses_by_direction_mₑ": {"in the ab plane": 0.68, "along c": 0.56}, "hole_density_of_states_mass_mₑ": 1.4, "effective_density_of_valence_states_at_300_K_per_cm3": 4.3e+19, "valence_top_at": "near k = (0.44, 0.44, 0)", "distance_to_the_next_valence_band_eV": 0.0}, "structure": {"cell": {"a": 5.919, "c": 20.995}, "sites": [["Zn", "8b", 0.1472, 0.3481, 0.1971], ["Sb", "8b", 0.0192, 0.9818, 0.6262], ["Sb", "8b", 0.1609, 0.6718, 0.452]], "relaxed_in": "r²SCAN+rVV10", "starting_structure": "a guess, made by putting other elements into another crystal's structure, and relaxing or resizing it with learned potentials"}, "ground_state": {"method": "r²SCAN+rVV10", "program": "dft", "energy_above_hull_meV_per_atom": 10, "magnetic_order": "none"}, "notes_on_the_results": {"notes": ["The remaining notes are on the crystal's structure and ground state.", "The crystal lies 10 meV per atom above another structure of this formula, one built by analogy with a form of ZnAs₂, in space group P2_1/c."]}, "run_times": {"this_property": ["r²SCAN+rVV10 single point with band energies, 6 runs (24 atoms, 16 k-points): from 20 s (bands at 16 k-points) to 3.7 min (bands at 320 k-points) on 16 vCPUs (AMD EPYC), summing to 16 min.", "BoltzTraP2, band interpolation and Boltzmann transport (24 atoms, 12 bands, 560 irreducible k-points): 12 s on 4 vCPUs (AMD EPYC).", "Together these used 4.2 vCPU-hours."]}}